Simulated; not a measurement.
{"material": "P6₃/mmc PtSb(10-11) on P4₂/mnm CoF₂(110)", "family": "metals on semiconductors and insulators", "design": {"substrate": "CoF2", "film": "PtSb", "fit": 1}, "method": "One abrupt interface between two stoichiometric slabs in vacuum, at 0 K, with the film strained to the substrate. Indices are on the axes of each space group's standard setting. Each crystal was relaxed beforehand in r²SCAN+rVV10 in VASP. The learned potential PET-MAD ranked its faces and endings, and with D3 chose the arrangement, and but for magnetic metals and some other magnets set the film's thinning and inner displacements and each slab's far face, which DFT holds as they are. r²SCAN+rVV10 in our DFT code (PAW, 480 eV, dipole correction) relaxed up to 6 Å on each side of the interface, and the same atoms of each slab alone, for up to three pairs of endings. The values are those of the pair with the highest work of separation less the cost of its two cuts, which is the potential's less what the bare slabs gain in DFT. Band edges are those of the unstrained bulk crystals in HSE06, plus any spin–orbit shift from r²SCAN in VASP, lined up by the atoms' potentials in each slab's middle, and followed to the interface along any field there.", "check_against_measurements": {"summary": "The barriers were compared with published measurements on 249 pairs, whatever face was measured and with a pair's two barriers related by its measured gap, and were 0.45 eV off for electrons and 0.53 for holes (root mean square), with the largest misses on wide gaps. Their differences between two substrates under one metal beat predicting none, though for electrons only narrowly without the gaps of over 5 eV, but those between two metals on one substrate didn't: they were 0.44 eV off against 0.38, though 70% of those measured at 0.2 eV or more had the right sign. The works were compared with those of 62 pairs, mostly from liquid drops on ceramics or glass and then raised by 28% (the median by which the solid metals' calculated surface energies exceed their liquids' measured surface tensions), and were 0.76 J/m² too high on average, most of all on nitrides, SiC and diamond, and their differences were worse than predicting none (1.04 against 0.54 J/m²). The dipole is unchecked. Where two metals' barriers were calculated to differ by 0.65 eV or more, the measured difference was typically a third of that, so a ranking of metals is the calculation's, and may not hold in real contacts. The 25 electron barriers that were calculated at 0.6 eV or less, with 1.5 eV or more for holes, were 0.5 eV too low on average. About a fifth of the library was added after this comparison: most of its magnets, ordered alloys and semimetals, every crystal of over 24 atoms, and those with Pr, Nd or a noble gas. Eleven electron barriers with those metals, seven of them Cr's, were then 0.77 eV off, or 0.43 without Cr on BN, which was 2.2 eV too low. Three more were stopped unfinished.", "properties": {"electron barrier": {"bar": "missed, with an error in a change of substrate of 0.63 eV, against a bar of 0.40 and 1.31 for predicting no change", "least_change_taken_as_resolved": "0.65 eV"}, "hole barrier": {"bar": "missed, with an error in a change of substrate of 0.80 eV, against a bar of 0.40 and 1.71 for predicting no change", "least_change_taken_as_resolved": "0.8 eV"}}, "failed": {"a barrier's change between two metals on one substrate": "an error of 0.44 eV, against a bar of 0.40 and 0.38 for predicting no change", "work of separation": "an error in a change of 1.04 J/m², against a bar of 0.45 and 0.54 for predicting no change"}}, "known_limit": "Against measurements of liquid metals on crystals with a gap, this method's works of separation did worse than predicting no change. They are those of ideal, clean faces, and can be many times the measured ones, above all on diamond, SiC and nitrides.", "warnings": ["HSE06 can miss a magnet's gap by over 1 eV. It makes those of iron(III)'s and chromium(III)'s oxides too wide, and those of manganese(II)'s compounds too narrow.", "Nothing tests how far the two crystals would react in time, or whether this interface could be grown. Other faces, endings or oxygen contents can give very different values."], "caution": "Some of these results are doubtful; see the notes after them.", "substrate": {"formula": "CoF2", "space_group": "P4_2/mnm", "lattice_lengths_A": [4.632, 4.632, 3.179], "face": "(110)", "cells_in_the_ending": 1, "outer_planes_before_relaxing": "F, Co₂F₂ at 1.3 Å, F at 2.6 Å", "on_the_relaxed_bare_face": "each element's outermost atom lies at a depth of 0.0 Å for F and 1.1 Å for Co", "space_group_note": "The group is that without the spins. The cell was relaxed in a magnetic order of lower symmetry.", "hse06_gap_eV": 4.97, "r2scan_rvv10_gap_without_spin_orbit_coupling_eV": 1.71, "spin_orbit_coupling_included": false, "bare_ionisation_energy_eV": 7.99, "bare_electron_affinity_eV": 3.02}, "film": {"formula": "PtSb", "space_group": "P6_3/mmc", "lattice_lengths_A": [4.16, 4.16, 5.52], "face": "(10-11)", "cells_in_the_ending": 1, "outer_planes_before_relaxing": "Pt, PtSb at 1.4 Å, Sb at 1.8 Å", "on_the_relaxed_bare_face": "each element's outermost atom lies at a depth of 0.0 Å for Pt and 0.7 Å for Sb", "note": "The lattice lengths are the unstrained crystal's, and the bare levels the strained film's.", "bare_work_function_eV": 5.0}, "fit": "3 cells of PtSb(10-11) on 4 of CoF₂(110), with [01-1-1] along [1-12], in 83.3 Å² and 192 atoms; the film is strained by +1.9% and −0.6% in the plane and −0.5% along its normal", "values": {"electron_barrier_eV": 3.04, "hole_barrier_eV": 1.93, "work_of_separation_J_per_m2": 0.8, "shortest_distance_across_A": 2.43, "interface_dipole_eV": -1.06}, "standard_errors": {}, "definitions": {"electron_barrier_eV": "The substrate's conduction edge less the Fermi level.", "hole_barrier_eV": "The Fermi level less the substrate's valence edge.", "work_of_separation_J_per_m2": "The energy to part the interface into two relaxed slabs, with the film still strained.", "shortest_distance_across_A": "The shortest distance between an atom of the substrate and one of the film.", "interface_dipole_eV": "How far joining raises the film's levels against the substrate's, from where a common vacuum level puts them."}, "search": ["the learned potential PET-MAD, with D3's dispersion, relaxed 32 placings of 2 pairs of endings, and has a work of separation of 0.75 J/m² for this one", "CoF₂ ends, before relaxing and in one cell of its face, in F, Co₂F₂ at 1.3 Å, F at 2.6 Å", "PtSb ends, before relaxing and in one cell of its face, in Pt, PtSb at 1.4 Å, Sb at 1.8 Å", "the potential has no spin, and was given Zn in place of Co"], "other_endings": ["in the same DFT with PtSb ending in PtSb, Sb at 0.5 Å, Pt at 1.8 Å, which ranks 0.25 J/m² behind: electron barrier 2.62 eV, hole barrier 2.35 eV, dipole −0.97 eV and work of separation 0.57 J/m², with a bare work function of 4.67 eV for PtSb and Sb–F nearest across (its joined cell's furthest atom, of Pt, moved 0.34 Å; less sure, for states deep in a bare slab's gap)"], "bonding": "shortest distance across 2.43 Å (Sb–F, the film's atom first); contacts within 1.17 times their covalent radii and 0.7 Å of both atoms' shortest: Pt–Co 3.6 per nm² at 2.61–2.70 Å", "magnetism": ["bulk CoF₂ is antiferromagnetic, with 2.7 µB on Co, which came lowest from 7 collinear starts in VASP's r²SCAN before it was relaxed; longer and non-collinear orders weren't tried, and the real crystal's may differ", "in our DFT code's spheres, which differ from VASP's, its magnetic atoms nearest the interface have 2.5 to 2.6 µB on Co, against 2.6 µB on Co at the bare face; inside the slab they have 2.6 µB on Co", "CoF₂'s cells are counted as magnetic ones, and its slab's moments needn't cancel", "with spins started as in the bulk, the joined cell has −0.5 µB, and its parts 0.0"], "moments_of_the_structures_atoms_bohr_magnetons": [-0.09, 2.54, -2.56, 0.04, 0.04, -0.0, -0.0, 2.58, -2.58, 0.02, 0.02, -0.03, -0.03, 2.58, -2.58, 0.02, 0.02, -0.02, -0.02, 2.58, -2.58, 0.02, 0.02, -0.02, -0.02, 2.57, -2.58, 0.02, 0.02, -0.02, -0.02, 2.52, -2.59, 0.02, 0.03, -0.08, -0.09, 2.55, -2.56, 0.04, 0.04, -0.0, -0.0, 2.58, -2.58, 0.02, 0.02, -0.03, -0.03, 2.58, -2.58, 0.02, 0.02, -0.02, -0.02, 2.58, -2.58, 0.02, 0.02, -0.02, -0.02, 2.58, -2.58, 0.02, 0.02, -0.03, -0.02, 2.52, -2.59, 0.02, 0.02, -0.06, -0.09, 2.55, -2.56, 0.04, 0.04, -0.0, -0.0, 2.58, -2.58, 0.02, 0.02, -0.03, -0.03, 2.58, -2.58, 0.02, 0.02, -0.02, -0.02, 2.58, -2.58, 0.02, 0.02, -0.02, -0.02, 2.58, -2.58, 0.02, 0.02, -0.01, -0.02, 2.55, -2.59, 0.02, 0.03, -0.08, -0.09, 2.54, -2.56, 0.04, 0.04, -0.0, -0.0, 2.58, -2.58, 0.02, 0.02, -0.03, -0.03, 2.58, -2.58, 0.02, 0.02, -0.02, -0.02, 2.58, -2.58, 0.02, 0.02, -0.02, -0.02, 2.57, -2.58, 0.02, 0.02, -0.02, -0.02, 2.53, -2.59, 0.02, 0.02, -0.08, -0.0, 0.0, 0.0, -0.0, -0.0, -0.0, -0.0, 0.0, 0.0, -0.01, -0.0, -0.0, 0.0, 0.0, 0.0, 0.06, 0.0, -0.0, -0.0, -0.0, -0.0, -0.0, -0.0, -0.0, 0.0, -0.0, -0.0, 0.01, -0.01, 0.0, 0.0, 0.05, -0.0, -0.0, 0.0, -0.0, -0.0, -0.0, -0.0, 0.0, 0.0, -0.01, -0.0, 0.01, 0.0, 0.0, 0.0, 0.04], "structure": {"cell_A": [[6.358, 6.55, 0.0], [-6.358, 6.55, 0.0], [0.0, 0.0, 44.8]], "symbols": "F Co Co F F F F Co Co F F F F Co Co F F F F Co Co F F F F Co Co F F F F Co Co F F F F Co Co F F F F Co Co F F F F Co Co F F F F Co Co F F F F Co Co F F F F Co Co F F F F Co Co F F F F Co Co F F F F Co Co F F F F Co Co F F F F Co Co F F F F Co Co F F F F Co Co F F F F Co Co F F F F Co Co F F F F Co Co F F F F Co Co F F F F Co Co F F F Sb Pt Sb Pt Sb Pt Sb Pt Sb Pt Sb Pt Sb Pt Sb Pt Sb Pt Sb Pt Sb Pt Sb Pt Sb Pt Sb Pt Sb Pt Sb Pt Sb Pt Sb Pt Sb Pt Sb Pt Sb Pt Sb Pt Sb Pt Sb Pt", "substrate_atoms": 144, "positions_from_the_learned_potential_A": [[-3.17, 6.55, 7.07], [-3.18, 9.83, 8.43], [-1.58, 6.55, 8.19], [-1.59, 8.62, 8.21], [-1.59, 11.04, 8.23], [-3.18, 6.56, 9.62], [-3.18, 9.82, 10.39], [-3.18, 6.55, 11.61], [-1.59, 9.82, 11.69], [4.77, 5.26, 11.66], [-1.59, 7.84, 11.66], [-3.18, 9.83, 12.95], [-3.18, 6.55, 13.65], [-3.18, 9.83, 14.94], [-1.59, 6.55, 14.94], [-1.59, 8.54, 14.94], [-1.59, 11.11, 14.94], [-3.18, 6.55, 16.22], [-3.18, 9.83, 16.92], [-3.18, 6.55, 18.21], [-1.59, 9.83, 18.21], [4.77, 5.26, 18.21], [-1.59, 7.84, 18.21], [-3.18, 9.83, 19.5], [-3.18, 6.55, 20.2], [-3.18, 9.82, 21.46], [-1.61, 6.55, 21.44], [-1.59, 8.54, 21.53], [-1.59, 11.12, 21.52], [-3.17, 6.54, 22.84], [-3.16, 9.84, 23.47], [-3.15, 6.56, 24.83], [-1.57, 9.84, 24.78], [4.73, 5.3, 24.91], [-1.54, 7.81, 24.78], [-3.17, 9.83, 26.01], [0.0, 13.1, 7.07], [0.0, 3.28, 8.43], [-4.76, 6.55, 8.19], [1.59, 2.07, 8.21], [1.59, 4.49, 8.23], [0.0, 0.01, 9.62], [0.0, 3.27, 10.39], [6.36, 6.55, 11.61], [1.59, 3.27, 11.69], [1.59, 5.26, 11.66], [-4.77, 7.84, 11.66], [0.0, 3.28, 12.95], [0.0, 0.0, 13.65], [0.0, 3.28, 14.94], [-4.77, 6.55, 14.94], [1.59, 1.99, 14.94], [1.59, 4.56, 14.94], [0.0, 0.0, 16.22], [0.0, 3.28, 16.92], [0.0, 0.0, 18.21], [1.59, 3.28, 18.21], [1.59, 5.26, 18.21], [-4.77, 7.84, 18.21], [0.0, 3.28, 19.5], [0.0, 0.0, 20.2], [-0.0, 3.27, 21.47], [-4.78, 6.55, 21.51], [1.59, 1.98, 21.55], [1.59, 4.56, 21.54], [0.0, 0.01, 22.89], [0.0, 3.26, 23.5], [0.0, 13.09, 24.9], [1.63, 3.25, 24.73], [1.53, 5.27, 24.83], [-4.74, 7.81, 24.91], [0.0, 3.26, 26.04], [0.0, 6.55, 7.07], [0.0, 9.83, 8.43], [1.59, 6.55, 8.19], [1.59, 8.62, 8.21], [1.59, 11.04, 8.23], [0.0, 6.56, 9.62], [0.0, 9.82, 10.39], [-0.0, 6.55, 11.61], [1.59, 9.82, 11.69], [-4.77, 5.26, 11.66], [1.59, 7.84, 11.66], [-0.0, 9.83, 12.95], [0.0, 6.55, 13.65], [-0.0, 9.83, 14.94], [1.59, 6.55, 14.94], [1.59, 8.54, 14.94], [1.59, 11.11, 14.94], [0.0, 6.55, 16.22], [-0.0, 9.83, 16.92], [0.0, 6.55, 18.21], [1.59, 9.83, 18.21], [-4.77, 5.26, 18.21], [1.59, 7.84, 18.21], [-0.0, 9.83, 19.5], [0.0, 6.55, 20.2], [-0.0, 9.83, 21.47], [1.61, 6.55, 21.44], [1.58, 8.54, 21.53], [1.58, 11.12, 21.52], [0.0, 6.53, 22.72], [0.0, 9.87, 23.48], [0.0, 6.56, 24.64], [1.58, 9.84, 24.78], [-4.73, 5.31, 24.91], [1.54, 7.81, 24.77], [0.0, 9.79, 26.03], [3.18, 6.55, 7.07], [-3.18, 3.28, 8.43], [4.77, 6.55, 8.19], [-1.59, 2.07, 8.21], [-1.59, 4.49, 8.23], [3.18, 6.56, 9.62], [3.18, 9.82, 10.39], [3.18, 6.55, 11.61], [-1.59, 3.27, 11.69], [-1.59, 5.26, 11.66], [4.77, 7.84, 11.66], [3.18, 9.83, 12.95], [3.18, 6.55, 13.65], [3.18, 9.83, 14.94], [4.77, 6.55, 14.94], [-1.59, 1.99, 14.94], [-1.59, 4.56, 14.94], [3.18, 6.55, 16.22], [3.18, 9.83, 16.92], [3.18, 6.55, 18.21], [-1.59, 3.28, 18.21], [-1.59, 5.26, 18.21], [4.77, 7.84, 18.21], [3.18, 9.83, 19.5], [3.18, 6.55, 20.2], [3.17, 9.82, 21.46], [4.78, 6.55, 21.51], [-1.59, 1.98, 21.55], [-1.59, 4.56, 21.54], [3.17, 6.55, 22.84], [3.16, 9.84, 23.47], [3.15, 6.57, 24.83], [-1.62, 3.26, 24.73], [-1.52, 5.27, 24.84], [4.74, 7.81, 24.9], [3.18, 9.82, 26.0], [-4.26, 4.49, 37.73], [-0.03, 9.3, 37.31], [2.09, 7.69, 37.33], [-0.03, 11.78, 36.05], [-0.02, 9.35, 34.71], [2.1, 7.57, 34.56], [-4.26, 5.77, 34.34], [2.1, 9.89, 33.03], [2.08, 7.43, 31.78], [-4.26, 5.68, 31.55], [-0.02, 10.45, 31.3], [-0.02, 8.0, 30.07], [-4.25, 5.51, 28.82], [-0.02, 10.33, 28.63], [2.13, 8.63, 28.31], [-0.02, 12.91, 27.6], [-0.03, 4.49, 37.73], [-2.15, 2.75, 37.31], [-0.03, 1.14, 37.33], [-2.15, 5.23, 36.05], [-2.14, 2.8, 34.71], [-0.02, 1.02, 34.56], [-0.02, 5.77, 34.34], [-0.02, 3.34, 33.03], [-0.02, 0.93, 31.73], [-0.02, 5.66, 31.52], [-2.13, 3.89, 31.34], [4.15, 8.01, 30.09], [-0.02, 5.61, 28.72], [-2.11, 3.79, 28.67], [-0.01, 2.27, 28.09], [-2.23, 6.26, 27.43], [4.21, 4.49, 37.73], [2.09, 2.75, 37.31], [-2.15, 7.69, 37.33], [2.09, 5.23, 36.05], [2.1, 2.8, 34.71], [-2.14, 7.57, 34.56], [4.22, 5.77, 34.34], [-2.14, 9.89, 33.03], [-2.13, 7.44, 31.78], [4.22, 5.68, 31.56], [2.1, 3.89, 31.34], [-4.22, 8.01, 30.08], [4.22, 5.53, 28.82], [2.08, 3.8, 28.67], [-2.17, 8.63, 28.3], [2.18, 6.25, 27.42]], "relaxed_positions_A": [[-3.17, 6.55, 7.07], [-3.18, 9.83, 8.43], [-1.58, 6.55, 8.19], [-1.59, 8.62, 8.21], [-1.59, 11.04, 8.23], [-3.18, 6.56, 9.62], [-3.18, 9.82, 10.39], [-3.18, 6.55, 11.61], [-1.59, 9.82, 11.69], [4.77, 5.26, 11.66], [-1.59, 7.84, 11.66], [-3.18, 9.83, 12.95], [-3.18, 6.55, 13.65], [-3.18, 9.83, 14.94], [-1.59, 6.55, 14.94], [-1.59, 8.54, 14.94], [-1.59, 11.11, 14.94], [-3.18, 6.55, 16.22], [-3.18, 9.83, 16.92], [-3.18, 6.55, 18.21], [-1.59, 9.83, 18.21], [4.77, 5.26, 18.21], [-1.59, 7.84, 18.21], [-3.18, 9.83, 19.5], [-3.18, 6.55, 20.2], [-3.18, 9.83, 21.49], [-1.6, 6.55, 21.5], [-1.59, 8.54, 21.5], [-1.59, 11.12, 21.48], [-3.19, 6.55, 22.82], [-3.17, 9.84, 23.46], [-3.14, 6.57, 24.87], [-1.58, 9.86, 24.78], [4.74, 5.31, 24.86], [-1.55, 7.83, 24.69], [-3.17, 9.82, 25.99], [0.0, 13.1, 7.07], [0.0, 3.28, 8.43], [-4.76, 6.55, 8.19], [1.59, 2.07, 8.21], [1.59, 4.49, 8.23], [0.0, 0.01, 9.62], [0.0, 3.27, 10.39], [6.36, 6.55, 11.61], [1.59, 3.27, 11.69], [1.59, 5.26, 11.66], [-4.77, 7.84, 11.66], [0.0, 3.28, 12.95], [0.0, 0.0, 13.65], [0.0, 3.28, 14.94], [-4.77, 6.55, 14.94], [1.59, 1.99, 14.94], [1.59, 4.56, 14.94], [0.0, 0.0, 16.22], [0.0, 3.28, 16.92], [0.0, 0.0, 18.21], [1.59, 3.28, 18.21], [1.59, 5.26, 18.21], [-4.77, 7.84, 18.21], [0.0, 3.28, 19.5], [0.0, 0.0, 20.2], [-0.0, 3.28, 21.49], [-4.78, 6.55, 21.53], [1.59, 1.99, 21.5], [1.59, 4.56, 21.49], [0.0, 0.01, 22.85], [0.0, 3.24, 23.48], [0.0, 13.11, 24.91], [1.61, 3.26, 24.77], [1.55, 5.28, 24.71], [-4.74, 7.81, 24.88], [0.0, 3.3, 26.02], [0.0, 6.55, 7.07], [0.0, 9.83, 8.43], [1.59, 6.55, 8.19], [1.59, 8.62, 8.21], [1.59, 11.04, 8.23], [0.0, 6.56, 9.62], [0.0, 9.82, 10.39], [-0.0, 6.55, 11.61], [1.59, 9.82, 11.69], [-4.77, 5.26, 11.66], [1.59, 7.84, 11.66], [0.0, 9.83, 12.95], [0.0, 6.55, 13.65], [0.0, 9.83, 14.94], [1.59, 6.55, 14.94], [1.59, 8.54, 14.94], [1.59, 11.11, 14.94], [0.0, 6.55, 16.22], [0.0, 9.83, 16.92], [0.0, 6.55, 18.21], [1.59, 9.83, 18.21], [-4.77, 5.26, 18.21], [1.59, 7.84, 18.21], [0.0, 9.83, 19.5], [0.0, 6.55, 20.2], [-0.0, 9.83, 21.49], [1.6, 6.55, 21.5], [1.59, 8.54, 21.5], [1.59, 11.12, 21.48], [-0.0, 6.55, 22.76], [0.0, 9.9, 23.47], [0.0, 6.57, 24.76], [1.58, 9.86, 24.78], [-4.74, 5.31, 24.86], [1.56, 7.83, 24.68], [0.0, 9.76, 26.02], [3.18, 6.55, 7.07], [-3.18, 3.28, 8.43], [4.77, 6.55, 8.19], [-1.59, 2.07, 8.21], [-1.59, 4.49, 8.23], [3.18, 6.56, 9.62], [3.18, 9.82, 10.39], [3.18, 6.55, 11.61], [-1.59, 3.27, 11.69], [-1.59, 5.26, 11.66], [4.77, 7.84, 11.66], [3.18, 9.83, 12.95], [3.18, 6.55, 13.65], [3.18, 9.83, 14.94], [4.77, 6.55, 14.94], [-1.59, 1.99, 14.94], [-1.59, 4.56, 14.94], [3.18, 6.55, 16.22], [3.18, 9.83, 16.92], [3.18, 6.55, 18.21], [-1.59, 3.28, 18.21], [-1.59, 5.26, 18.21], [4.77, 7.84, 18.21], [3.18, 9.83, 19.5], [3.18, 6.55, 20.2], [3.18, 9.83, 21.49], [4.78, 6.55, 21.53], [-1.59, 1.99, 21.5], [-1.59, 4.56, 21.49], [3.2, 6.55, 22.82], [3.17, 9.85, 23.46], [3.14, 6.57, 24.86], [-1.6, 3.26, 24.77], [-1.54, 5.28, 24.72], [4.74, 7.81, 24.88], [3.18, 9.82, 25.99], [-4.26, 4.53, 37.75], [-0.03, 9.34, 37.32], [2.09, 7.73, 37.34], [-0.03, 11.82, 36.06], [-0.02, 9.39, 34.73], [2.1, 7.61, 34.57], [-4.26, 5.81, 34.36], [2.1, 9.94, 33.04], [2.09, 7.46, 31.76], [-4.26, 5.64, 31.51], [-0.02, 10.42, 31.3], [-0.02, 7.98, 30.07], [-4.25, 5.52, 28.73], [-0.02, 10.34, 28.65], [2.13, 8.62, 28.3], [-0.02, 12.88, 27.51], [-0.03, 4.53, 37.75], [-2.15, 2.79, 37.32], [-0.03, 1.18, 37.34], [-2.15, 5.27, 36.06], [-2.14, 2.84, 34.73], [-0.02, 1.06, 34.57], [-0.02, 5.81, 34.36], [-0.02, 3.39, 33.04], [-0.02, 0.93, 31.74], [-0.02, 5.62, 31.49], [-2.13, 3.86, 31.35], [4.19, 7.98, 30.08], [-0.02, 5.6, 28.64], [-2.11, 3.8, 28.7], [-0.02, 2.21, 28.19], [-2.2, 6.25, 27.37], [4.21, 4.53, 37.75], [2.09, 2.79, 37.32], [-2.15, 7.73, 37.34], [2.09, 5.27, 36.06], [2.1, 2.84, 34.73], [-2.14, 7.61, 34.57], [4.22, 5.81, 34.36], [-2.14, 9.94, 33.04], [-2.13, 7.46, 31.76], [4.21, 5.64, 31.51], [2.09, 3.86, 31.35], [-4.24, 7.98, 30.08], [4.21, 5.53, 28.72], [2.08, 3.81, 28.71], [-2.17, 8.62, 28.3], [2.16, 6.25, 27.36]], "largest_force_eV_per_A": 0.041}, "notes_on_the_results": {"warnings": ["The slab of CoF₂ carries a field, by which its levels are put 0.16 eV higher at the interface than in its middle. The values are less sure for that.", "Alone, the slab of CoF₂ has states deep in its gap, as a face that isn't fully reconstructed does. Its bare levels, the dipole and the work may therefore be far from a real surface's, and so may the line-up where the crystals hardly bond.", "CoF₂'s d shells can be filled in several ways of nearly equal energy, and no lower one was sought, in the bulk or in a slab. Its gap and the work are less sure for that."]}, "run_times": ["structure search with the learned potential PET-MAD and D3 (192 atoms): 454 s on 16 vCPUs (Intel Xeon).", "r²SCAN+rVV10 potentials and edges of a bulk crystal in our DFT code (6 atoms): 6 s on 16 vCPUs (AMD EPYC).", "HSE06 band edges of a bulk crystal in our DFT code (6 atoms): 8 s on 16 vCPUs (AMD EPYC).", "r²SCAN+rVV10 relaxation of a slab in our DFT code, 6 runs (48 to 192 atoms): 83 to 4,050 s each on 16 vCPUs (Intel Xeon).", "r²SCAN+rVV10 single point of a slab in our DFT code, 3 runs (144 to 192 atoms): 1,015 to 2,523 s each on 60 vCPUs (AMD EPYC, Intel Xeon).", "r²SCAN+rVV10 single point of a slab in our DFT code, 2 runs (48 atoms): 81 to 126 s each on 16 vCPUs (Intel Xeon)."]}